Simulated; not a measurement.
{"material": "Pm-3m Sr₃SnO(100) on Fm-3m NaI(100)", "family": "metals on semiconductors and insulators", "design": {"substrate": "NaI", "film": "Sr3SnO", "fit": 1}, "method": "One abrupt interface between two stoichiometric slabs in vacuum, at 0 K, with the film strained to the substrate. Indices are on the axes of each space group's standard setting. Each crystal was relaxed beforehand in r²SCAN+rVV10 in VASP. The learned potential PET-MAD ranked its faces and endings, and with D3 chose the arrangement, and but for magnetic metals and some other magnets set the film's thinning and inner displacements and each slab's far face, which DFT holds as they are. r²SCAN+rVV10 in our DFT code (PAW, 480 eV, dipole correction) relaxed up to 6 Å on each side of the interface, and the same atoms of each slab alone, for up to three pairs of endings. The values are those of the pair with the highest work of separation less the cost of its two cuts, which is the potential's less what the bare slabs gain in DFT. Band edges are those of the unstrained bulk crystals in HSE06, plus any spin–orbit shift from r²SCAN in VASP, lined up by the atoms' potentials in each slab's middle, and followed to the interface along any field there.", "check_against_measurements": {"summary": "The barriers were compared with published measurements on 249 pairs, whatever face was measured and with a pair's two barriers related by its measured gap, and were 0.45 eV off for electrons and 0.53 for holes (root mean square), with the largest misses on wide gaps. Their differences between two substrates under one metal beat predicting none, though for electrons only narrowly without the gaps of over 5 eV, but those between two metals on one substrate didn't: they were 0.44 eV off against 0.38, though 70% of those measured at 0.2 eV or more had the right sign. The works were compared with those of 62 pairs, mostly from liquid drops on ceramics or glass and then raised by 28% (the median by which the solid metals' calculated surface energies exceed their liquids' measured surface tensions), and were 0.76 J/m² too high on average, most of all on nitrides, SiC and diamond, and their differences were worse than predicting none (1.04 against 0.54 J/m²). The dipole is unchecked. Where two metals' barriers were calculated to differ by 0.65 eV or more, the measured difference was typically a third of that, so a ranking of metals is the calculation's, and may not hold in real contacts. The 25 electron barriers that were calculated at 0.6 eV or less, with 1.5 eV or more for holes, were 0.5 eV too low on average. About a fifth of the library was added after this comparison: most of its magnets, ordered alloys and semimetals, every crystal of over 24 atoms, and those with Pr, Nd or a noble gas. Eleven electron barriers with those metals, seven of them Cr's, were then 0.77 eV off, or 0.43 without Cr on BN, which was 2.2 eV too low. Three more were stopped unfinished.", "properties": {"electron barrier": {"bar": "missed, with an error in a change of substrate of 0.63 eV, against a bar of 0.40 and 1.31 for predicting no change", "least_change_taken_as_resolved": "0.65 eV"}, "hole barrier": {"bar": "missed, with an error in a change of substrate of 0.80 eV, against a bar of 0.40 and 1.71 for predicting no change", "least_change_taken_as_resolved": "0.8 eV"}}, "failed": {"a barrier's change between two metals on one substrate": "an error of 0.44 eV, against a bar of 0.40 and 0.38 for predicting no change", "work of separation": "an error in a change of 1.04 J/m², against a bar of 0.45 and 0.54 for predicting no change"}}, "known_limit": "Against measurements of liquid metals on crystals with a gap, this method's works of separation did worse than predicting no change. They are those of ideal, clean faces, and can be many times the measured ones, above all on diamond, SiC and nitrides. Our DFT code often warns that a k-mesh, which is shifted off Γ, lacks the crystal's symmetry. For 107 bulk crystals with that warning, the HSE06 gaps were within 0.1 eV of VASP's. Its effect on the slabs is untested.", "warnings": ["Nothing tests how far the two crystals would react in time, or whether this interface could be grown. Other faces, endings or oxygen contents can give very different values."], "caution": "Some of these results are doubtful; see the notes after them.", "substrate": {"formula": "NaI", "space_group": "Fm-3m", "lattice_lengths_A": [6.381, 6.381, 6.381], "face": "(100)", "cells_in_the_ending": 1, "outer_planes_before_relaxing": "NaI, NaI at 3.2 Å", "on_the_relaxed_bare_face": "each element's outermost atom lies at a depth of 0.0 Å for I and 0.2 Å for Na", "hse06_gap_eV": 4.47, "r2scan_rvv10_gap_without_spin_orbit_coupling_eV": 4.49, "spin_orbit_coupling_included": true, "bare_ionisation_energy_eV": 6.11, "bare_electron_affinity_eV": 1.65}, "film": {"formula": "Sr3SnO", "space_group": "Pm-3m", "lattice_lengths_A": [5.131, 5.131, 5.131], "face": "(100)", "cells_in_the_ending": 1, "outer_planes_before_relaxing": "SrSn, Sr₂O at 2.6 Å", "on_the_relaxed_bare_face": "each element's outermost atom lies at a depth of 0.0 Å for Sr, 0.4 Å for Sn and 2.8 Å for O", "note": "The lattice lengths are the unstrained crystal's, and the bare levels the strained film's.", "bare_work_function_eV": 3.37}, "fit": "4 cells of Sr₃SnO(100) on 5 of NaI(100), with [001] along [01-3], in 101.8 Å² and 120 atoms; the film is strained by −1.7% and −1.7% in the plane and +1.3% along its normal", "values": {"electron_barrier_eV": 1.59, "hole_barrier_eV": 2.88, "work_of_separation_J_per_m2": 0.3, "shortest_distance_across_A": 3.22, "interface_dipole_eV": 0.14}, "standard_errors": {"electron_barrier_eV": 0.69, "hole_barrier_eV": 0.69, "interface_dipole_eV": 0.5, "shortest_distance_across_A": 0.23}, "definitions": {"electron_barrier_eV": "The substrate's conduction edge less the Fermi level.", "hole_barrier_eV": "The Fermi level less the substrate's valence edge.", "work_of_separation_J_per_m2": "The energy to part the interface into two relaxed slabs, with the film still strained.", "shortest_distance_across_A": "The shortest distance between an atom of the substrate and one of the film.", "interface_dipole_eV": "How far joining raises the film's levels against the substrate's, from where a common vacuum level puts them.", "standard_errors": "Rough allowances for tied endings, a field in a slab, charge in r²SCAN's bands or a semimetal's gap on the k-mesh. They aren't statistical, and leave out the method's own error."}, "search": ["the learned potential PET-MAD, with D3's dispersion, relaxed 32 placings of 2 pairs of endings, and has a work of separation of 0.35 J/m² for this one", "NaI ends, before relaxing and in one cell of its face, in NaI, NaI at 3.2 Å", "Sr₃SnO ends, before relaxing and in one cell of its face, in SrSn, Sr₂O at 2.6 Å"], "other_endings": ["in the same DFT with Sr₃SnO ending in Sr₂O, SrSn at 2.6 Å, which ranks 0.01 J/m² behind: electron barrier 0.21 eV, hole barrier 4.26 eV, dipole +1.14 eV and work of separation 0.30 J/m², with a bare work function of 2.99 eV for Sr₃SnO and Sr–I nearest across (its joined cell's furthest atom, of I, moved 1.13 Å)", "another pair of endings ties with the first, in this ranking or in the potential's alone, so its values could have come first"], "bonding": "shortest distance across 3.22 Å (Sn–Na, the film's atom first); contacts within 1.17 times their covalent radii and 0.7 Å of both atoms' shortest: Sn–Na 1.0 per nm² at 3.22 Å, Sr–I 3.9 per nm² at 3.43–3.65 Å, Sr–Na 3.9 per nm² at 3.84–4.04 Å", "structure": {"cell_A": [[4.512, 9.024, 0.0], [-9.024, 4.512, 0.0], [0.0, 0.0, 46.08]], "symbols": "Na I Na I Na I Na I Na I Na I Na I Na I Na I Na I Na I Na I Na I Na I Na I Na I Na I Na I Na I Na I Na I Na I Na I Na I Na I Na I Na I Na I Na I Na I Sr Sr O Sr Sn Sr Sr O Sr Sn Sr Sr O Sr Sn Sr Sr O Sr Sn Sr Sr O Sr Sn Sr Sr O Sr Sn Sr Sr O Sr Sn Sr Sr O Sr Sn Sr Sr O Sr Sn Sr Sr O Sr Sn Sr Sr O Sr Sn Sr Sr O Sr Sn", "substrate_atoms": 60, "positions_from_the_learned_potential_A": [[-2.25, 6.77, 6.9], [-4.51, 4.51, 6.73], [-4.5, 4.52, 9.94], [-2.25, 6.77, 10.0], [-2.26, 6.77, 13.16], [-4.51, 4.51, 13.16], [-4.51, 4.51, 16.35], [-2.26, 6.77, 16.35], [-2.3, 6.82, 19.45], [-4.48, 4.5, 19.62], [-4.44, 4.58, 22.75], [-2.44, 6.88, 22.76], [-2.25, 11.28, 6.9], [-4.51, 9.02, 6.73], [-4.5, 9.03, 9.94], [-2.25, 11.28, 10.0], [-2.26, 11.28, 13.16], [-4.51, 9.02, 13.16], [-4.51, 9.02, 16.35], [-2.26, 11.28, 16.35], [-2.19, 11.25, 19.43], [-4.52, 9.09, 19.61], [-4.58, 9.34, 22.77], [-2.07, 11.35, 22.78], [-6.76, 6.77, 6.9], [-9.02, 4.51, 6.73], [-9.01, 4.52, 9.94], [-6.77, 6.77, 10.0], [-6.77, 6.77, 13.16], [0.0, 0.0, 13.16], [0.0, 0.0, 16.35], [-6.77, 6.77, 16.35], [-6.74, 6.79, 19.49], [-4.48, 13.48, 19.51], [-8.67, 4.57, 22.48], [-6.74, 6.94, 22.72], [2.26, 6.77, 6.9], [0.01, 4.51, 6.73], [0.01, 4.52, 9.94], [2.26, 6.77, 10.0], [2.26, 6.77, 13.16], [0.0, 4.51, 13.16], [0.0, 4.51, 16.35], [2.26, 6.77, 16.35], [2.19, 6.74, 19.49], [-0.08, 4.48, 19.46], [-0.33, 4.37, 22.41], [1.94, 6.59, 22.83], [-2.25, 2.26, 6.9], [0.01, 9.02, 6.73], [0.01, 9.03, 9.94], [-2.25, 2.26, 10.0], [-2.26, 2.26, 13.16], [0.0, 9.02, 13.16], [0.0, 9.02, 16.35], [-2.26, 2.26, 16.35], [-2.29, 2.15, 19.46], [-0.02, 8.98, 19.67], [-0.07, 8.9, 23.09], [-2.14, 1.89, 22.82], [-3.54, 12.91, 39.35], [-2.41, 9.53, 39.35], [-1.28, 11.78, 39.17], [-1.28, 11.79, 36.72], [-4.66, 10.66, 36.81], [-3.53, 12.92, 34.11], [-2.41, 9.53, 34.11], [-1.28, 11.79, 34.11], [-1.28, 11.79, 31.52], [-4.66, 10.66, 31.52], [-3.56, 12.9, 28.86], [-2.4, 9.52, 28.9], [-1.29, 11.79, 28.94], [-1.34, 11.73, 26.08], [-4.65, 10.63, 26.42], [-5.8, 8.4, 39.35], [-4.66, 5.01, 39.35], [-3.54, 7.27, 39.17], [-3.54, 7.27, 36.72], [-6.92, 6.15, 36.81], [-5.79, 8.41, 34.11], [-4.66, 5.02, 34.11], [-3.53, 7.28, 34.11], [-3.53, 7.28, 31.52], [-6.92, 6.15, 31.52], [-5.79, 8.42, 28.86], [-4.65, 5.02, 28.87], [-3.53, 7.27, 28.97], [-3.46, 7.24, 25.99], [-6.94, 6.12, 26.48], [0.97, 10.65, 39.35], [2.1, 7.27, 39.35], [3.23, 9.53, 39.17], [3.23, 9.53, 36.72], [-0.15, 8.4, 36.81], [0.98, 10.66, 34.11], [2.11, 7.28, 34.11], [3.23, 9.53, 34.11], [3.23, 9.53, 31.52], [-0.15, 8.41, 31.52], [0.98, 10.67, 28.89], [2.1, 7.28, 28.87], [3.22, 9.54, 28.95], [3.11, 9.58, 25.98], [-0.14, 8.43, 26.45], [-1.29, 6.14, 39.35], [-0.15, 2.76, 39.35], [0.97, 5.01, 39.17], [0.98, 5.02, 36.72], [-2.4, 3.89, 36.81], [-1.28, 6.15, 34.11], [-0.15, 2.77, 34.11], [0.98, 5.02, 34.11], [0.98, 5.02, 31.52], [-2.41, 3.89, 31.52], [-1.26, 6.16, 28.87], [-0.16, 2.79, 28.83], [0.99, 5.03, 28.99], [1.1, 5.12, 25.88], [-2.4, 3.94, 26.44]], "relaxed_positions_A": [[-2.25, 6.77, 6.9], [-4.51, 4.51, 6.73], [-4.5, 4.52, 9.94], [-2.25, 6.77, 10.0], [-2.26, 6.77, 13.16], [-4.51, 4.51, 13.16], [-4.51, 4.51, 16.35], [-2.26, 6.77, 16.35], [-2.3, 6.82, 19.52], [-4.48, 4.5, 19.6], [-4.38, 4.53, 22.81], [-2.43, 6.87, 22.76], [-2.25, 11.28, 6.9], [-4.51, 9.02, 6.73], [-4.5, 9.03, 9.94], [-2.25, 11.28, 10.0], [-2.26, 11.28, 13.16], [-4.51, 9.02, 13.16], [-4.51, 9.02, 16.35], [-2.26, 11.28, 16.35], [-2.19, 11.24, 19.5], [-4.53, 9.08, 19.62], [-4.58, 9.35, 23.01], [-2.04, 11.34, 22.75], [-6.76, 6.77, 6.9], [-9.02, 4.51, 6.73], [-9.01, 4.52, 9.94], [-6.77, 6.77, 10.0], [-6.77, 6.77, 13.16], [0.0, 0.0, 13.16], [0.0, 0.0, 16.35], [-6.77, 6.77, 16.35], [-6.73, 6.79, 19.58], [-4.48, 13.48, 19.51], [-8.76, 4.47, 22.55], [-6.77, 6.88, 22.82], [2.26, 6.77, 6.9], [0.01, 4.51, 6.73], [0.01, 4.52, 9.94], [2.26, 6.77, 10.0], [2.26, 6.77, 13.16], [0.0, 4.51, 13.16], [0.0, 4.51, 16.35], [2.26, 6.77, 16.35], [2.19, 6.74, 19.56], [-0.08, 4.46, 19.49], [-0.3, 4.37, 22.51], [1.97, 6.62, 22.78], [-2.25, 2.26, 6.9], [0.01, 9.02, 6.73], [0.01, 9.03, 9.94], [-2.25, 2.26, 10.0], [-2.26, 2.26, 13.16], [0.0, 9.02, 13.16], [0.0, 9.02, 16.35], [-2.26, 2.26, 16.35], [-2.29, 2.14, 19.54], [-0.02, 8.98, 19.58], [-0.07, 8.87, 23.35], [-2.17, 1.91, 22.8], [-3.54, 12.93, 39.25], [-2.4, 9.55, 39.25], [-1.28, 11.81, 39.07], [-1.27, 11.81, 36.62], [-4.66, 10.68, 36.71], [-3.53, 12.94, 34.02], [-2.4, 9.56, 34.02], [-1.27, 11.81, 34.02], [-1.27, 11.81, 31.42], [-4.66, 10.69, 31.42], [-3.56, 12.9, 28.79], [-2.4, 9.54, 28.85], [-1.28, 11.81, 28.87], [-1.33, 11.72, 26.09], [-4.64, 10.64, 26.46], [-5.79, 8.42, 39.25], [-4.66, 5.04, 39.25], [-3.54, 7.3, 39.07], [-3.53, 7.3, 36.62], [-6.91, 6.17, 36.71], [-5.79, 8.43, 34.02], [-4.66, 5.05, 34.02], [-3.53, 7.3, 34.02], [-3.53, 7.3, 31.42], [-6.91, 6.17, 31.42], [-5.77, 8.44, 28.81], [-4.64, 5.04, 28.8], [-3.52, 7.29, 28.87], [-3.42, 7.27, 26.05], [-6.93, 6.16, 26.58], [0.97, 10.68, 39.25], [2.11, 7.29, 39.25], [3.23, 9.55, 39.07], [3.24, 9.55, 36.62], [-0.14, 8.43, 36.71], [0.98, 10.69, 34.02], [2.11, 7.3, 34.02], [3.24, 9.56, 34.02], [3.24, 9.56, 31.42], [-0.15, 8.43, 31.42], [0.97, 10.69, 28.85], [2.11, 7.31, 28.84], [3.23, 9.57, 28.86], [3.11, 9.6, 26.05], [-0.14, 8.46, 26.54], [-1.28, 6.16, 39.25], [-0.15, 2.78, 39.25], [0.98, 5.04, 39.07], [0.98, 5.04, 36.62], [-2.4, 3.92, 36.71], [-1.27, 6.17, 34.02], [-0.15, 2.79, 34.02], [0.98, 5.05, 34.02], [0.98, 5.05, 31.42], [-2.4, 3.92, 31.42], [-1.25, 6.19, 28.84], [-0.17, 2.82, 28.78], [0.99, 5.05, 28.88], [1.08, 5.16, 26.01], [-2.4, 3.95, 26.49]], "largest_force_eV_per_A": 0.038}, "notes_on_the_results": {"warnings": ["Sr₃SnO has few states at its Fermi level, which its faces, strain or doping can therefore move, and it's calculated without spin–orbit coupling."]}, "run_times": ["structure search with the learned potential PET-MAD and D3 (120 atoms): 90 s on 16 vCPUs (Intel Xeon).", "r²SCAN+rVV10 potentials and edges of a bulk crystal in our DFT code (2 atoms): 7 s on 16 vCPUs (Intel Xeon).", "HSE06 band edges of a bulk crystal in our DFT code (2 atoms): 5 s on 16 vCPUs (AMD EPYC).", "r²SCAN+rVV10 relaxation of a slab in our DFT code, 2 runs (60 to 120 atoms): 54 to 555 s each on 16 vCPUs (Intel Xeon).", "r²SCAN+rVV10 single point of a slab in our DFT code (120 atoms): 694 s on 60 vCPUs (Intel Xeon).", "r²SCAN+rVV10 single point of a slab in our DFT code (60 atoms): 220 s on 16 vCPUs (Intel Xeon).", "r²SCAN+rVV10 relaxation of a slab in our DFT code, 3 runs (60 to 120 atoms): 218 to 2,046 s each on 16 vCPUs (Intel Xeon).", "r²SCAN+rVV10 single point of a slab in our DFT code, 2 runs (60 atoms): 791 to 887 s each on 16 vCPUs (Intel Xeon).", "r²SCAN+rVV10 single point of a slab in our DFT code (120 atoms): 2,564 s on 60 vCPUs (Intel Xeon)."]}